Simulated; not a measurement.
{"series": "Core-level shifts of N in bulk 2H-WS₂", "what_changes": "its site, its partner and the charge", "about": "These values are gathered from the members' own records, and the series may have further members that aren't given here. A pair of members is compared in the methods that have both. The methods disagree on it if two put it in opposite orders, each by more than any stated margin, and it's otherwise too close to tell if one is within that margin. Signs are counted likewise. A percentage is null where the mean size is within the margin. Agreement between methods doesn't show that they're right.", "quantities": [{"quantity": "its N 1s shift, against the line of N_S(-1) in the same crystal, in eV", "methods_and_checks": ["Each is a ΔSCF shift in VASP, with a whole core hole, on r²SCAN's structure in a cell of 120 sites, and is positive for a higher binding energy. A small v is a vacancy. This method missed its lab check: r²SCAN's shifts of hosts' atoms were a mean 56% off those measured for the same bonds at surfaces, at interfaces and in films, mostly too large at charged defects and too small at neutral ones, and its shifts of guests were 89% off. That of Si–H in silicon had the wrong sign, and no metal's line was checked."], "members": [{"member": "C_S–N_S(-1)", "note": "The N has 1 C at 1.68 Å and 3 W at 2.04 Å.", "r²SCAN": 1.28, "HSE06": 1.3, "PBEsol": 1.24}, {"member": "Cl_S–N_S(0)", "note": "The N has 3 W at 2.00 to 2.01 Å.", "r²SCAN": 0.71, "HSE06": 0.72, "PBEsol": 0.68}, {"member": "N_S–H_i(0)", "note": "The N has 1 H at 1.02 Å and 3 W at 2.10 Å.", "r²SCAN": 2.03, "HSE06": 2.06, "PBEsol": 1.94}, {"member": "N_S–N_S(0)", "note": "The N has 3 W at 2.01 to 2.02 Å.", "r²SCAN": 0.54, "HSE06": 0.62, "PBEsol": 0.52}, {"member": "N_S–v_S(+1)", "note": "The N has 3 W at 1.94 Å.", "r²SCAN": 2.45, "HSE06": 2.65}, {"member": "N_S–v_S(-1)", "note": "The N has 3 W at 1.99 to 2.05 Å.", "r²SCAN": 0.13, "HSE06": 0.14, "PBEsol": 0.13}], "agreement": {"margin": 0.1, "all methods": {"on_each_member's_sign": {"agree": 6, "disagree": 0}, "on_each_pair's_order": {"agree": 14, "disagree": 0, "too_close_to_tell": 1}}, "HSE06 against r²SCAN": {"on_each_member's_sign": {"agree": 6, "disagree": 0}, "on_each_pair's_order": {"agree": 14, "disagree": 0, "too_close_to_tell": 1}, "mean_difference": 0.0583, "mean_absolute_difference_as_percent_of_the_mean_size": 4.9, "mean_absolute_difference_in_changes_between_members_as_percent_of_their_mean_size": 7.0}, "PBEsol against r²SCAN": {"on_each_member's_sign": {"agree": 5, "disagree": 0}, "on_each_pair's_order": {"agree": 10, "disagree": 0}, "mean_difference": -0.036, "mean_absolute_difference_as_percent_of_the_mean_size": 3.8, "mean_absolute_difference_in_changes_between_members_as_percent_of_their_mean_size": 4.4}}}]}